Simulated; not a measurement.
{"formula": "CsRhF4", "space_group": "P-1", "property": "effective masses", "method": {"name": "r²SCAN without spin–orbit coupling or phonons, as the bare bands' conductivity masses, averaged over each edge's carriers at 300 K", "program": "The DFT code and BoltzTraP2 26.3.1"}, "notes": ["A carrier's mass is the harmonic mean over directions.", "The distance to the next band is the least at one k-point, among the states within 0.1 eV of the edge.", "A density-of-states mass gives the effective density of states at 300 K, and can lie under the conductivity mass where a band isn't parabolic.", "Values are capped at 50 mₑ. A heavier mass is only rough, and the interpolation's noise can make it far too light.", "Coordinates of k are in the reciprocal axes of the conventional cell.", "The remaining notes are on the crystal's structure and ground state.", "In our tests on compounds of Rh, Ir, Pd, Pt or Au with oxygen or a halogen, the gap in r²SCAN was typically 30 to 50% narrower than HSE06's, which may itself be too wide."], "caution": "Some of these results are doubtful; see the notes after them.", "structure": {"cell": {"a": 5.209, "b": 6.531, "c": 7.451, "alpha": 110.97, "beta": 109.7, "gamma": 91.5}, "sites": [["Cs", "2i", 0.1053, 0.1803, 0.3634], ["Rh", "2i", 0.3055, 0.5939, 0.1083], ["F", "2i", 0.0503, 0.2921, 0.9745], ["F", "2i", 0.2725, 0.6374, 0.3704], ["F", "2i", 0.3514, 0.5409, 0.8334], ["F", "2i", 0.4707, 0.1145, 0.7662]], "relaxed_in": "r²SCAN", "starting_structure": "a guess, made by putting other elements into another crystal's structure, and relaxing or resizing it with learned potentials"}, "values": {"electron_mass_mₑ": 17, "electron_masses_by_direction_mₑ": {"at 13° from [011]": 10, "at 26° from [110]": 20, "at 12° from [1−11]": 41}, "electron_density_of_states_mass_mₑ": 15, "effective_density_of_conduction_states_at_300_K_per_cm3": 1.5e+21, "conduction_bottom_at": "near k = (0.21, 0.41, −0.02)", "distance_to_the_next_conduction_band_eV": 0.01, "hole_mass_mₑ": 27, "hole_masses_by_direction_mₑ": {"at 10° from [1−1−1]": 18, "at 17° from [111]": 20, "at 15° from [1−11]": "over 50"}, "hole_density_of_states_mass_mₑ": 23, "effective_density_of_valence_states_at_300_K_per_cm3": 2.7e+21, "valence_top_at": "near k = (0.21, 0.41, −0.02)", "distance_to_the_next_valence_band_eV": 0.01}, "ground_state": {"method": "r²SCAN", "program": "dft", "energy_above_hull_meV_per_atom": 0, "magnetic_order": "none"}, "notes_on_the_results": {"notes": ["Holes, whose edge lies at a point near k = (0.21, 0.41, −0.02): 18.0 mₑ at 10° from [1−1−1], 20.0 at 17° from [111] and 130 at 15° from [1−11], with a harmonic mean of 26.6. Their density-of-states mass, with all bands and valleys, is 22.5 mₑ. At the edge's own wavevector, the next band lies 0.21 eV lower. Among the states within 0.1 eV of the edge, that vertical distance falls to about 0.01 eV.", "The gap of these bands, 2.22 eV, is well under HSE06's with spin–orbit coupling, 4.11, but HSE06 can overstate the gaps of such compounds, so either may be the nearer."], "on_the_method": {"known_error": "We have no test on bands as narrow as its electrons' and holes', whose masses depend strongly on the functional, and whose real carriers often hop as small polarons."}}, "run_times": {"this_property": ["r²SCAN single point with band energies, 4 runs (12 atoms, 45 k-points): from 6 s (bands at 289 k-points) to 25 s (bands at 320 k-points) on 16 vCPUs, summing to 61 s.", "r²SCAN single point with band energies (12 atoms, 45 k-points, bands at 2 k-points): 17 s on 4 vCPUs (Intel Xeon).", "BoltzTraP2, band interpolation and Boltzmann transport (12 atoms, 8 bands, 409 irreducible k-points): 5 s on 4 vCPUs (AMD EPYC).", "Together these used 18 vCPU-minutes."]}}